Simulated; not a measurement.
{"formula": "Na2Po5", "space_group": "C2/m", "property": "plasma frequency and Fermi velocity", "method": {"name": "r²SCAN+rVV10", "program": "The DFT code and BoltzTraP2 26.3.1", "known_error": "In our tests on 28 metals, its plasma frequencies missed the measured ones by 13% in the median and were mostly too high, most of all in the magnets Fe and FeSn, at 1.7 and 2.6 times the measured."}, "notes": ["BoltzTraP2 interpolated the bands from 1764 irreducible k-points. The sums over the Fermi surface are at 300 K, without spin–orbit coupling. The plasma frequency is Drude's, unscreened. All electrons are taken to have one mean free path λ, which isn't calculated. Correlations that make electrons heavier are left out.", "The remaining notes are on the crystal's structure and ground state.", "Nearly all the compounds of Po from which the hull is built are copies of like elements' compounds, so a missing competing phase is likelier than usual."], "structure": {"cell": {"a": 10.535, "b": 8.637, "c": 5.916, "beta": 111.63}, "sites": [["Na", "4i", 0.3276, 0, 0.6867], ["Po", "2a", 0, 0, 0], ["Po", "8j", 0.1136, 0.2634, 0.759]], "relaxed_in": "r²SCAN+rVV10", "starting_structure": "a guess, made by putting other elements into another crystal's structure, with its cell estimated from like compounds, by learned potentials and a fit to DFT's volumes"}, "values": {"plasma_frequency_eV": 3.7, "rms_fermi_velocity_1e5_m_per_s": 6.57, "resistivity_times_mean_free_path_1e-16_ohm_m2": 27.3, "lowest_plasma_frequency_eV": 1.73, "highest_plasma_frequency_eV": 5.68, "resistivity_times_mean_free_path_along_best_axis_1e-16_ohm_m2": 13.4, "resistivity_times_mean_free_path_along_worst_axis_1e-16_ohm_m2": 71.0}, "ground_state": {"method": "r²SCAN+rVV10", "program": "dft", "energy_above_hull_meV_per_atom": 91, "magnetic_order": "none"}, "notes_on_the_results": {"notes": ["The plasma frequency is 5.68 eV at 27° from the normal to the ab plane, 2.42 along b and 1.73 at 4° from [10−1], with a root mean square of 3.70. On their own k-mesh, these sums have 0.43 states per eV and atom at the Fermi level.", "The resistivity times λ is 13.4 × 10⁻¹⁶ Ω m² at 27° from the normal to the ab plane, 47.5 along b and 71.0 at 3° from [10−1], with a harmonic mean of 27.3."]}, "run_times": {"this_property": ["r²SCAN+rVV10 single point with band energies, 7 runs (7 atoms, 175 k-points): from 20 s (bands at 89 k-points) to 2.2 min (bands at 1,764 k-points) on 16 vCPUs (Intel Xeon), summing to 6.4 min.", "BoltzTraP2, band interpolation and Boltzmann transport, 4 runs (7 atoms): from 7 s (4 bands, 89 irreducible k-points) to 16 s (3 bands, 1,764 irreducible k-points) on 4 vCPUs (Intel Xeon), summing to 41 s.", "Together these used 1.7 vCPU-hours."]}}